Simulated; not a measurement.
{"formula": "MoO3", "space_group": "P2_1/c", "property": "infrared spectrum", "method": {"name": "r²SCAN, from the harmonic vibrations at Γ and the Born charges", "program": "dft", "known_error": "In our tests of r²SCAN on 200 measured infrared and Raman lines of 41 crystals, half of the frequencies were within 1.6% and nine in ten within 7%, soft ones worst, but no intensity was compared with a measurement."}, "notes": ["By symmetry, the optical modes are 12Ag + 12Bg, seen in Raman spectra alone; and 11Au + 10Bu, seen in infrared spectra alone.", "Only a few kinds of bond are examined in naming a mode's motion, so it may also stretch others.", "The lines are at their harmonic, transverse frequencies. Stability away from Γ wasn't calculated. Intensities are areas, averaged over directions and for a mole of the formula as it's written. A relative one has the largest as 100, and is null where symmetry forbids the line. Brackets give the direction of the field that is absorbed. Only the main shares of the kinetic energy are given.", "The remaining notes are on the crystal's structure and ground state.", "A crystal with this formula and space group has been made, but this one began from another, predicted structure, and needn't have the same arrangement of atoms.", "The gap in r²SCAN is typically 20 to 30% too narrow, by our tests."], "caution": "Some of these results are doubtful; see the notes after them.", "structure": {"cell": {"a": 5.53, "b": 5.484, "c": 7.183, "beta": 91.26}, "sites": [["Mo", "4e", 0.2437, 0.1665, 0.2411], ["O", "4e", 0.0238, 0.505, 0.2846], ["O", "4e", 0.2537, 0.1884, 0.5033], ["O", "4e", 0.4597, 0.5574, 0.7151]], "relaxed_in": "r²SCAN", "starting_structure": "a guess, made by putting other elements into another crystal's structure, and relaxing or resizing it with learned potentials"}, "values": {"infrared_active_lines": 21, "strongest_line_cm-1": 149, "its_intensity_km_per_mol": 2691, "total_intensity_km_per_mol": 8621, "highest_polar_longitudinal_frequency_cm-1": 1016, "lines": [{"frequency_cm-1": 63, "symmetry": "Ag", "relative_intensity": null, "raman_active": true, "kinetic_energy": "O 77%, Mo 23%"}, {"frequency_cm-1": 68, "symmetry": "Bg", "relative_intensity": null, "raman_active": true, "kinetic_energy": "O 100%"}, {"frequency_cm-1": 76, "symmetry": "Au (∥ b)", "relative_intensity": 0, "raman_active": false, "kinetic_energy": "O 91%"}, {"frequency_cm-1": 85, "symmetry": "Ag", "relative_intensity": null, "raman_active": true, "kinetic_energy": "Mo 84%, O 16%"}, {"frequency_cm-1": 96, "symmetry": "Bg", "relative_intensity": null, "raman_active": true, "kinetic_energy": "Mo 65%, O 35%"}, {"frequency_cm-1": 128, "symmetry": "Ag", "relative_intensity": null, "raman_active": true, "kinetic_energy": "O 56%, Mo 44%"}, {"frequency_cm-1": 149, "symmetry": "Bu (⊥ b)", "relative_intensity": 100, "raman_active": false, "kinetic_energy": "O 61%, Mo 39%", "motion": "stretches Mo–O"}, {"frequency_cm-1": 178, "symmetry": "Ag", "relative_intensity": null, "raman_active": true, "kinetic_energy": "O 71%, Mo 29%"}, {"frequency_cm-1": 180, "symmetry": "Ag", "relative_intensity": null, "raman_active": true, "kinetic_energy": "Mo 57%, O 43%"}, {"frequency_cm-1": 199, "symmetry": "Au (∥ b)", "relative_intensity": 0, "raman_active": false, "kinetic_energy": "Mo 70%, O 30%"}, {"frequency_cm-1": 214, "symmetry": "Bg", "relative_intensity": null, "raman_active": true, "kinetic_energy": "Mo 71%, O 29%"}, {"frequency_cm-1": 228, "symmetry": "Bu (⊥ b)", "relative_intensity": 0, "raman_active": false, "kinetic_energy": "O 96%"}, {"frequency_cm-1": 232, "symmetry": "Bg", "relative_intensity": null, "raman_active": true, "kinetic_energy": "O 72%, Mo 28%"}, {"frequency_cm-1": 264, "symmetry": "Au (∥ b)", "relative_intensity": 0, "raman_active": false, "kinetic_energy": "O 88%"}, {"frequency_cm-1": 275, "symmetry": "Au (∥ b)", "relative_intensity": 1, "raman_active": false, "kinetic_energy": "O 83%, Mo 17%"}, {"frequency_cm-1": 277, "symmetry": "Bu (⊥ b)", "relative_intensity": 1, "raman_active": false, "kinetic_energy": "O 70%, Mo 30%"}, {"frequency_cm-1": 295, "symmetry": "Bu (⊥ b)", "relative_intensity": 5, "raman_active": false, "kinetic_energy": "O 80%, Mo 20%"}, {"frequency_cm-1": 296, "symmetry": "Bg", "relative_intensity": null, "raman_active": true, "kinetic_energy": "O 72%, Mo 28%"}, {"frequency_cm-1": 296, "symmetry": "Ag", "relative_intensity": null, "raman_active": true, "kinetic_energy": "O 94%"}, {"frequency_cm-1": 300, "symmetry": "Au (∥ b)", "relative_intensity": 0, "raman_active": false, "kinetic_energy": "O 98%"}, {"frequency_cm-1": 316, "symmetry": "Ag", "relative_intensity": null, "raman_active": true, "kinetic_energy": "O 93%"}, {"frequency_cm-1": 329, "symmetry": "Au (∥ b)", "relative_intensity": 0, "raman_active": false, "kinetic_energy": "O 97%"}, {"frequency_cm-1": 335, "symmetry": "Bg", "relative_intensity": null, "raman_active": true, "kinetic_energy": "O 95%"}, {"frequency_cm-1": 345, "symmetry": "Ag", "relative_intensity": null, "raman_active": true, "kinetic_energy": "O 82%, Mo 18%"}, {"frequency_cm-1": 351, "symmetry": "Bu (⊥ b)", "relative_intensity": 4, "raman_active": false, "kinetic_energy": "O 88%"}, {"frequency_cm-1": 358, "symmetry": "Au (∥ b)", "relative_intensity": 4, "raman_active": false, "kinetic_energy": "O 79%, Mo 21%"}, {"frequency_cm-1": 371, "symmetry": "Bu (⊥ b)", "relative_intensity": 6, "raman_active": false, "kinetic_energy": "O 62%, Mo 38%"}, {"frequency_cm-1": 397, "symmetry": "Bg", "relative_intensity": null, "raman_active": true, "kinetic_energy": "O 97%"}, {"frequency_cm-1": 410, "symmetry": "Bu (⊥ b)", "relative_intensity": 0, "raman_active": false, "kinetic_energy": "O 94%"}, {"frequency_cm-1": 415, "symmetry": "Bg", "relative_intensity": null, "raman_active": true, "kinetic_energy": "O 100%"}, {"frequency_cm-1": 429, "symmetry": "Ag", "relative_intensity": null, "raman_active": true, "kinetic_energy": "O 98%"}, {"frequency_cm-1": 438, "symmetry": "Au (∥ b)", "relative_intensity": 3, "raman_active": false, "kinetic_energy": "Mo 72%, O 28%"}, {"frequency_cm-1": 487, "symmetry": "Bg", "relative_intensity": null, "raman_active": true, "kinetic_energy": "Mo 67%, O 33%"}, {"frequency_cm-1": 495, "symmetry": "Ag", "relative_intensity": null, "raman_active": true, "kinetic_energy": "O 99%", "motion": "stretches Mo–O"}, {"frequency_cm-1": 547, "symmetry": "Bu (⊥ b)", "relative_intensity": 80, "raman_active": false, "kinetic_energy": "O 100%", "motion": "stretches Mo–O"}, {"frequency_cm-1": 755, "symmetry": "Bg", "relative_intensity": null, "raman_active": true, "kinetic_energy": "O 85%, Mo 15%", "motion": "stretches Mo–O"}, {"frequency_cm-1": 764, "symmetry": "Bg", "relative_intensity": null, "raman_active": true, "kinetic_energy": "O 88%", "motion": "stretches Mo–O"}, {"frequency_cm-1": 767, "symmetry": "Bu (⊥ b)", "relative_intensity": 73, "raman_active": false, "kinetic_energy": "O 88%", "motion": "stretches Mo–O"}, {"frequency_cm-1": 839, "symmetry": "Au (∥ b)", "relative_intensity": 39, "raman_active": false, "kinetic_energy": "O 90%", "motion": "stretches Mo–O"}, {"frequency_cm-1": 856, "symmetry": "Ag", "relative_intensity": null, "raman_active": true, "kinetic_energy": "O 91%", "motion": "stretches Mo–O"}, {"frequency_cm-1": 905, "symmetry": "Au (∥ b)", "relative_intensity": 2, "raman_active": false, "kinetic_energy": "O 81%, Mo 19%", "motion": "stretches Mo–O"}, {"frequency_cm-1": 910, "symmetry": "Ag", "relative_intensity": null, "raman_active": true, "kinetic_energy": "O 80%, Mo 20%", "motion": "stretches Mo–O"}, {"frequency_cm-1": 943, "symmetry": "Au (∥ b)", "relative_intensity": 0, "raman_active": false, "kinetic_energy": "O 100%", "motion": "stretches Mo–O"}, {"frequency_cm-1": 1014, "symmetry": "Bu (⊥ b)", "relative_intensity": 0, "raman_active": false, "kinetic_energy": "O 93%", "motion": "stretches Mo–O"}, {"frequency_cm-1": 1031, "symmetry": "Bg", "relative_intensity": null, "raman_active": true, "kinetic_energy": "O 97%", "motion": "stretches Mo–O"}]}, "ground_state": {"method": "r²SCAN", "program": "dft", "energy_above_hull_meV_per_atom": 0, "magnetic_order": "none"}, "notes_on_the_results": {"notes": ["The second strongest line, at 547 cm⁻¹, is 80% as strong as the strongest, so a small error could make them change places.", "The Born charges, as means over directions and each element's atoms, are 7.56 for Mo and −2.52 for O. A line's dipole needn't follow from the mean Born charges, since their principal values run from 5.47 to 10.06 for Mo and from −7.97 to −0.70 for O."]}, "run_times": {"this_property": ["r²SCAN DFPT Γ-point phonons, permittivity and Born charges with their ground state (16 atoms, 72 k-points, further k-points of its own for the field's response): 47 s on 16 vCPUs (AMD EPYC).", "r²SCAN DFPT Γ-point phonons with their ground state (16 atoms, 280 k-points): 75 s on 16 vCPUs (AMD EPYC).", "Together these used 33 vCPU-minutes."]}}